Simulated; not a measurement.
{"material": "I4₁/a SrMoO₄(112) on Cmc2₁ K₂S₃(010)", "family": "junctions of semiconductors and insulators", "design": {"substrate": "K2S3", "film": "SrMoO4", "fit": 1}, "method": "One abrupt interface between two stoichiometric slabs in vacuum, at 0 K, with the film strained to the substrate. Indices are on the axes of each space group's standard setting. Each crystal was relaxed beforehand in r²SCAN+rVV10 in VASP. The learned potential PET-MAD ranked its faces and endings, and with D3 chose the arrangement, and but for magnetic metals and some other magnets set the film's thinning and inner displacements and each slab's far face, which DFT holds as they are. r²SCAN+rVV10 in our DFT code (PAW, 480 eV, dipole correction) relaxed up to 6 Å on each side of the interface, and the same atoms of each slab alone, for up to three pairs of endings. The values are those of the pair with the highest work of separation less the cost of its two cuts, which is the potential's less what the bare slabs gain in DFT. Band edges are those of the unstrained bulk crystals in HSE06, plus any spin–orbit shift from r²SCAN in VASP, lined up by the atoms' potentials in each slab's middle, and followed to the interface along any field there.", "check_against_measurements": {"summary": "The valence offsets were compared with published measurements on 103 pairs, whatever face was measured, and the conduction offsets on 40, many of them derived from measured gaps. They were 0.91 and 0.93 eV off (root mean square). Half of the valence offsets were within 0.38 eV, but 19 missed by over 1 eV, and the worst by 3.9 eV. Sorted afterwards, those with a face that is said to be made neutral by a partly filled plane, or with a warning of a field, did no better than predicting no change, and those with a gap of over 6 eV were about 1.2 eV off. The work and the dipole are unchecked. About a fifth of the library was added after this comparison: most of its magnets, ordered alloys and semimetals, every crystal of over 24 atoms, and those with Pr, Nd or a noble gas.", "properties": {"valence offset": {"bar": "missed, with a mean error in a change of 0.92 eV, against a bar of 0.35 and 1.76 for predicting no change", "least_change_taken_as_resolved": "0.95 eV"}, "conduction offset": {"bar": "missed, with a mean error in a change of 0.70 eV, against a bar of 0.35 and 1.42 for predicting no change", "least_change_taken_as_resolved": "0.95 eV"}}}, "known_limit": "Our DFT code often warns that a k-mesh, which is shifted off Γ, lacks the crystal's symmetry. For 107 bulk crystals with that warning, the HSE06 gaps were within 0.1 eV of VASP's. Its effect on the slabs is untested.", "warnings": ["Nothing tests how far the two crystals would react in time, or whether this interface could be grown. Other faces, endings or oxygen contents can give very different values."], "caution": "Some of these results are doubtful; see the notes after them.", "substrate": {"formula": "K2S3", "space_group": "Cmc2_1", "lattice_lengths_A": [7.272, 9.871, 7.346], "face": "(010)", "cells_in_the_ending": 1, "outer_planes_before_relaxing": "S, S₂ at 0.5 Å, K₂ at 1.1 Å, K₂ at 2.9 Å", "on_the_relaxed_bare_face": "each element's outermost atom lies at a depth of 0.0 Å for S and 0.8 Å for K", "hse06_gap_eV": 2.37, "r2scan_rvv10_gap_without_spin_orbit_coupling_eV": 1.57, "spin_orbit_coupling_included": false, "bare_ionisation_energy_eV": 5.44, "bare_electron_affinity_eV": 3.07}, "film": {"formula": "SrMoO4", "space_group": "I4_1/a", "lattice_lengths_A": [5.392, 5.392, 11.893], "face": "(112)", "cells_in_the_ending": 1, "outer_planes_before_relaxing": "O, O₂ at 1.0 Å, Sr₂Mo₂O at 1.7 Å, O at 2.0 Å (the cut goes through a plane of O₂, and leaves it partly filled, with O)", "on_the_relaxed_bare_face": "each element's outermost atom lies at a depth of 0.0 Å for O, 1.6 Å for Mo and 1.8 Å for Sr", "note": "The lattice lengths are the unstrained crystal's, and the bare levels the strained film's.", "hse06_gap_eV": 5.18, "r2scan_rvv10_gap_without_spin_orbit_coupling_eV": 4.1, "spin_orbit_coupling_included": true, "bare_ionisation_energy_eV": 8.36, "bare_electron_affinity_eV": 3.18}, "fit": "1 cell of SrMoO₄(112) on 1 of K₂S₃(010), with [11-1] along [100], in 53.4 Å² and 112 atoms; the film is strained by +2.9% and −3.6% in the plane and +0.6% along its normal", "values": {"valence_offset_eV": -2.72, "conduction_offset_eV": 0.09, "work_of_separation_J_per_m2": 0.91, "shortest_distance_across_A": 2.62, "interface_dipole_eV": 0.2, "alignment": "between types I and II, as the two conduction edges are nearly level"}, "standard_errors": {}, "definitions": {"valence_offset_eV": "The film's valence edge less the substrate's.", "conduction_offset_eV": "The film's conduction edge less the substrate's.", "work_of_separation_J_per_m2": "The energy to part the interface into two relaxed slabs, with the film still strained.", "shortest_distance_across_A": "The shortest distance between an atom of the substrate and one of the film.", "interface_dipole_eV": "How far joining raises the film's levels against the substrate's, from where a common vacuum level puts them."}, "search": ["the learned potential PET-MAD, with D3's dispersion, relaxed 32 placings of 2 pairs of endings, and has a work of separation of 0.94 J/m² for this one", "K₂S₃ ends, before relaxing and in one cell of its face, in S, S₂ at 0.5 Å, K₂ at 1.1 Å, K₂ at 2.9 Å", "SrMoO₄ ends, before relaxing and in one cell of its face, in O, O₂ at 1.0 Å, Sr₂Mo₂O at 1.7 Å, O at 2.0 Å (the cut goes through a plane of O₂, and leaves it partly filled, with O)"], "other_endings": ["in the same DFT with K₂S₃ ending in K, K at 0.3 Å, S₂ at 0.8 Å, S at 1.3 Å, which ranks 0.13 J/m² behind: valence offset −3.36 eV, conduction offset −0.55 eV, dipole +1.36 eV and work of separation 0.77 J/m², with a bare ionisation energy of 3.63 eV for K₂S₃ and O–K nearest across (its joined cell's furthest atom, of S, moved 0.67 Å)"], "bonding": "shortest distance across 2.62 Å (O–K, the film's atom first); contacts within 1.17 times their covalent radii and 0.7 Å of both atoms' shortest: O–K 7.5 per nm² at 2.62–2.84 Å, Sr–S 5.6 per nm² at 3.03–3.16 Å", "structure": {"cell_A": [[7.272, 0.0, 0.0], [0.0, 7.346, 0.0], [0.0, 0.0, 53.76]], "symbols": "S S S K K K K S S S S S S K K K K S S S S S S K K K K S S S S S S K K K K S S S O O O O Sr Sr Mo Mo O O O O O O O O Sr Sr Mo Mo O O O O O O O O Sr Sr Mo Mo O O O O O O O O Sr Sr Mo Mo O O O O O O O O Sr Sr Mo Mo O O O O O O O O Sr Sr Mo Mo O O O O", "substrate_atoms": 40, "positions_from_the_learned_potential_A": [[0.01, 2.17, 7.35], [1.71, 1.09, 7.88], [5.56, 1.12, 7.86], [7.27, 5.8, 8.16], [3.62, 3.39, 8.78], [3.64, 7.34, 10.2], [0.0, 2.01, 10.4], [5.59, 4.85, 10.84], [1.67, 4.85, 10.84], [7.27, 6.01, 11.31], [3.63, 2.37, 12.26], [5.3, 1.19, 12.71], [1.97, 1.19, 12.71], [3.64, 5.72, 13.26], [0.0, 3.68, 13.55], [0.0, 0.01, 15.02], [3.64, 2.04, 15.32], [1.97, 4.86, 15.87], [5.3, 4.86, 15.87], [3.64, 6.04, 16.32], [0.0, 2.36, 17.19], [1.66, 1.19, 17.64], [5.61, 1.19, 17.64], [0.0, 5.72, 18.19], [3.64, 3.68, 18.49], [3.64, 0.01, 19.96], [0.0, 2.04, 20.26], [5.61, 4.86, 20.81], [1.66, 4.86, 20.81], [7.27, 6.05, 21.24], [3.63, 2.33, 22.2], [5.31, 1.17, 22.63], [1.95, 1.17, 22.64], [3.65, 5.72, 23.1], [0.0, 3.7, 23.35], [7.23, 0.05, 25.25], [3.55, 1.98, 25.41], [1.91, 4.9, 25.62], [5.35, 4.69, 25.64], [3.69, 5.86, 26.1], [6.05, 5.42, 46.41], [2.68, 5.28, 45.64], [0.58, 3.37, 45.37], [3.26, 2.46, 45.08], [5.79, 2.23, 44.63], [2.33, 0.17, 44.64], [5.86, 5.84, 44.78], [2.16, 3.85, 44.78], [4.81, 7.3, 44.71], [0.18, 6.31, 44.09], [5.17, 4.44, 43.88], [0.75, 1.68, 43.23], [2.15, 4.27, 43.03], [4.91, 1.73, 42.34], [2.74, 7.23, 42.2], [5.39, 6.29, 41.69], [0.69, 5.83, 41.54], [4.28, 4.02, 41.52], [0.71, 2.17, 41.53], [4.31, 0.31, 41.47], [6.9, 3.56, 41.37], [2.3, 2.52, 40.81], [0.04, 0.79, 40.65], [2.84, 5.49, 40.03], [4.25, 0.7, 39.75], [7.05, 5.4, 39.13], [4.8, 3.64, 38.97], [0.21, 2.63, 38.48], [2.79, 2.18, 38.27], [6.42, 0.34, 38.27], [2.82, 5.86, 38.28], [6.39, 4.0, 38.26], [1.73, 7.23, 38.07], [4.42, 6.22, 37.58], [2.16, 4.46, 37.42], [4.96, 1.81, 36.8], [6.37, 4.37, 36.52], [1.9, 1.72, 35.9], [6.92, 7.31, 35.74], [2.33, 6.3, 35.25], [4.91, 5.85, 35.04], [1.27, 4.01, 35.05], [4.94, 2.18, 35.06], [1.24, 0.33, 35.03], [3.85, 3.56, 34.84], [6.53, 2.55, 34.35], [4.28, 0.79, 34.2], [7.08, 5.49, 33.57], [1.22, 0.7, 33.29], [4.01, 5.46, 32.69], [1.79, 3.65, 32.49], [4.44, 2.66, 31.97], [7.03, 2.22, 31.84], [3.37, 0.38, 31.82], [7.04, 5.91, 31.85], [3.38, 4.07, 31.82], [5.97, 7.29, 31.62], [1.35, 6.27, 31.13], [6.39, 4.51, 30.97], [1.84, 1.75, 30.26], [3.34, 4.51, 30.1], [6.14, 1.84, 29.48], [3.92, 7.3, 29.24], [6.58, 6.38, 28.66], [1.81, 5.98, 28.64], [5.49, 4.09, 28.64], [1.84, 2.3, 28.57], [5.5, 0.45, 28.59], [0.76, 3.7, 28.43], [3.44, 2.77, 28.01], [1.35, 0.96, 27.5], [5.4, 0.92, 26.91]], "relaxed_positions_A": [[0.01, 2.17, 7.35], [1.71, 1.09, 7.88], [5.56, 1.12, 7.86], [7.27, 5.8, 8.16], [3.62, 3.39, 8.78], [3.64, 7.34, 10.2], [0.0, 2.01, 10.4], [5.59, 4.85, 10.84], [1.67, 4.85, 10.84], [7.27, 6.01, 11.31], [3.63, 2.37, 12.26], [5.3, 1.19, 12.71], [1.97, 1.19, 12.71], [3.64, 5.72, 13.26], [0.0, 3.68, 13.55], [0.0, 0.01, 15.02], [3.64, 2.04, 15.32], [1.97, 4.86, 15.87], [5.3, 4.86, 15.87], [3.64, 6.04, 16.32], [0.0, 2.36, 17.19], [1.66, 1.19, 17.64], [5.61, 1.19, 17.64], [0.0, 5.72, 18.19], [3.64, 3.68, 18.49], [3.64, 0.01, 19.96], [0.0, 2.04, 20.26], [5.61, 4.86, 20.81], [1.66, 4.86, 20.81], [7.27, 6.06, 21.24], [3.62, 2.34, 22.24], [5.31, 1.17, 22.67], [1.95, 1.16, 22.68], [3.65, 5.72, 23.09], [0.03, 3.71, 23.32], [7.23, 0.08, 25.21], [3.56, 1.99, 25.4], [1.93, 4.91, 25.64], [5.39, 4.7, 25.65], [3.73, 5.85, 26.12], [6.05, 5.4, 46.4], [2.68, 5.26, 45.64], [0.57, 3.36, 45.36], [3.26, 2.45, 45.07], [5.78, 2.21, 44.62], [2.32, 0.16, 44.63], [5.85, 5.82, 44.77], [2.16, 3.83, 44.77], [4.8, 7.28, 44.7], [0.17, 6.3, 44.09], [5.16, 4.43, 43.87], [0.74, 1.66, 43.22], [2.14, 4.26, 43.03], [4.91, 1.71, 42.34], [2.73, 7.21, 42.19], [5.39, 6.27, 41.68], [0.68, 5.81, 41.54], [4.28, 4.0, 41.51], [0.71, 2.15, 41.52], [4.3, 0.3, 41.47], [6.9, 3.54, 41.37], [2.29, 2.51, 40.8], [0.03, 0.77, 40.64], [2.84, 5.47, 40.02], [4.25, 0.68, 39.74], [7.05, 5.38, 39.12], [4.79, 3.62, 38.96], [0.2, 2.61, 38.48], [2.79, 2.16, 38.26], [6.42, 0.32, 38.27], [2.81, 5.84, 38.28], [6.39, 3.99, 38.25], [1.73, 7.22, 38.06], [4.41, 6.2, 37.57], [2.15, 4.45, 37.42], [4.96, 1.8, 36.79], [6.37, 4.36, 36.52], [1.89, 1.71, 35.89], [6.91, 7.3, 35.73], [2.32, 6.28, 35.25], [4.91, 5.83, 35.04], [1.26, 3.99, 35.04], [4.93, 2.17, 35.05], [1.24, 0.31, 35.03], [3.85, 3.54, 34.83], [6.53, 2.53, 34.34], [4.27, 0.77, 34.19], [7.08, 5.47, 33.56], [1.21, 0.68, 33.29], [4.01, 5.45, 32.7], [1.78, 3.64, 32.51], [4.43, 2.65, 31.99], [7.03, 2.22, 31.82], [3.37, 0.37, 31.79], [7.03, 5.89, 31.84], [3.37, 4.05, 31.82], [5.97, 7.29, 31.62], [1.35, 6.25, 31.13], [6.37, 4.51, 30.97], [1.85, 1.74, 30.28], [3.32, 4.49, 30.11], [6.12, 1.84, 29.49], [3.91, 7.29, 29.24], [6.58, 6.38, 28.7], [1.8, 5.97, 28.61], [5.49, 4.09, 28.62], [1.84, 2.29, 28.59], [5.5, 0.44, 28.59], [0.75, 3.69, 28.46], [3.44, 2.75, 28.02], [1.33, 0.96, 27.53], [5.41, 0.9, 26.92]], "largest_force_eV_per_A": 0.066}, "notes_on_the_results": {"warnings": ["SrMoO₄'s bare levels, and so the dipole, are those of its partly filled plane, and may be far from a real surface's. So may the line-up, where the crystals hardly bond."]}, "run_times": ["structure search with the learned potential PET-MAD and D3 (112 atoms): 250 s on 16 vCPUs (AMD EPYC).", "r²SCAN+rVV10 potentials and edges of a bulk crystal in our DFT code, 2 runs (10 to 12 atoms): 6 to 10 s each on 16 vCPUs (AMD EPYC, Intel Xeon).", "HSE06 band edges of a bulk crystal in our DFT code, 2 runs (10 to 12 atoms): 11 to 12 s each on 16 vCPUs (AMD EPYC).", "r²SCAN+rVV10 relaxation of a slab in our DFT code, 5 runs (40 to 112 atoms): 31 to 263 s each on 16 vCPUs (Intel Xeon).", "r²SCAN+rVV10 single point of a slab in our DFT code, 5 runs (40 to 112 atoms): 50 to 282 s each on 16 vCPUs (Intel Xeon)."]}